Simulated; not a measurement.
{"subject": "Segregation of N to the Σ7 (321)[-111] symmetric tilt boundary of W (bcc)", "series": ["Guests at the Σ7 (321)[-111] symmetric tilt boundary of W (bcc), in which the guest changes", "N at the grain boundaries of W (bcc), in which the boundary changes", "N at the Σ7 (321)[-111] symmetric tilt boundary of bcc metals, in which the host changes"], "method": "Plane-wave PAW r²SCAN, at a cutoff of 510 eV, with no spin–orbit coupling, zero-point energy or entropy. The periodic cell has 150 sites and one guest for every 0.94 nm² of the boundary, 9.4 Å from its images. Its size is fixed, and its second boundary, whose atoms are held, is 13.0 Å away. The learned potential PET-MAD proposed forms at the boundary from 66 starts. r²SCAN relaxed 7 of those forms, mostly the likeliest to be lowest. The perfect crystal, in a cell of 128 sites, was searched likewise. The starts had the guest both on sites and in holes, and an atom that it replaces goes to the perfect crystal. A guest beside a vacancy wasn't tried, and a large one may lie lower there. Relaxations ran to 0.015 eV/Å, looser than the program's default, on 4 k-points with a Gaussian smearing of 0.25 eV. Each energy is a single point on 26 k-points, at a smearing of 0.15 eV, with a search for lower electronic states, extrapolated to no smearing. In those the program solves a few k-points and interpolates to the rest, which isn't its default, and the search's trials take a coarser mesh. The other cells' meshes are about as dense. The other methods are such single points on r²SCAN's lowest structures, scaled to their own volume of W: PBEsol (480 eV, lengths × 0.9952) and RPBE (480 eV, lengths × 1.0091). Neighbours are an element's atoms up to 1.25 times as far as its nearest. A segregation energy is a form's energy less that of the guest's lowest form in the perfect crystal, so a negative one means that the boundary binds it. Whether the guest would dissolve or precipitate isn't tested.", "known_errors": "In our tests on 14 cases in metals, twice the area moved the lowest segregation energy by 0.04 eV on average (6% of the mean size, and at most 0.20 eV), and the change in the work of separation by 0.05 eV on average (5% of the mean size, and at most 0.39 eV). Harder searches on other potentials found a form over 0.05 eV lower, in the bulk or at the boundary, in none of 40 random cases, and on the faces in 1 of 40.", "lab_check": "This sort missed its lab check, of segregation energies in metals. Differences between guests' enthalpies in one metal were off by 0.43 eV, or 139% of their measured size. The median of three of our higher-energy boundaries stood for a polycrystal. Ours is the lowest site's energy at 0 K, while a measurement is made hot, and averages over many sites.", "clean_boundary": {"method": "r²SCAN", "crystal": "bcc", "sigma": 7, "disorientation_deg": 38.21, "energy_J_m2": 2.531, "excess_volume_A": 0.29, "work_of_separation_J_m2": 5.1, "roomiest_hole_radius_A": 2.1, "roomiest_hole_radius_in_the_bulk_A": 1.77, "repeat_in_coincidence_cells": 1, "found_by": "A search of 3,081 trials on interatomic potentials, ranked by the learned PET-MAD, varied the grains' slide, the boundary's number of atoms and its repeat, at the crystal's composition. r²SCAN relaxed the lowest candidates, and this is the lowest of those that ended soundly, or the simplest that ties with it."}, "in_the_perfect_crystal": [{"form": "interstitial", "r²SCAN": {"nearest_site_of_the_clean_cell_A": 1.58, "guest_to_neighbours_A": {"W": [1.91, 1.91, 2.21, 2.21, 2.21, 2.21]}, "guest_Voronoi_volume_A3": 9.4, "largest_move_of_the_host_A": 0.33, "guest_Bader_charge_e": -1.66}}, {"form": "in place of W", "r²SCAN": {"site_without_the_guest": {"neighbours": "14 W at a mean 2.92 Å", "Voronoi_volume_A3": 15.9}, "guest_off_that_site_A": 1.36, "guest_to_neighbours_A": {"W": [2.04, 2.14, 2.14, 2.14, 2.14]}, "guest_Voronoi_volume_A3": 13.1, "largest_move_of_the_host_A": 0.23, "guest_Bader_charge_e": -1.5, "above_the_lowest_eV": 0.93}}], "at_the_boundary": [{"form": "interstitial, 0.7 Å from the plane", "such_places_per_nm2": 5.32, "r²SCAN": {"nearest_site_of_the_clean_cell_A": 1.91, "guest_to_neighbours_A": {"W": [2.02, 2.03, 2.1, 2.13, 2.2]}, "guest_Voronoi_volume_A3": 11.5, "largest_move_of_the_host_A": 0.13, "guest_Bader_charge_e": -1.53, "segregation_energy_eV": -2.3}}, {"form": "interstitial, 0.3 Å from the plane", "such_places_per_nm2": 5.32, "r²SCAN": {"nearest_site_of_the_clean_cell_A": 1.78, "guest_to_neighbours_A": {"W": [2.0, 2.02, 2.06, 2.26, 2.34]}, "guest_Voronoi_volume_A3": 12.2, "largest_move_of_the_host_A": 0.23, "guest_Bader_charge_e": -1.52, "segregation_energy_eV": -2.24}}, {"form": "interstitial, 0.3 Å from the plane", "such_places_per_nm2": 5.32, "r²SCAN": {"nearest_site_of_the_clean_cell_A": 1.98, "guest_to_neighbours_A": {"W": [2.08, 2.09, 2.12, 2.32, 2.4, 2.55]}, "guest_Voronoi_volume_A3": 12.0, "largest_move_of_the_host_A": 0.12, "guest_Bader_charge_e": -1.49, "segregation_energy_eV": -2.22}}, {"form": "interstitial, 0.9 Å from the plane", "such_places_per_nm2": 5.32, "r²SCAN": {"nearest_site_of_the_clean_cell_A": 1.84, "guest_to_neighbours_A": {"W": [2.05, 2.07, 2.09, 2.16, 2.32]}, "guest_Voronoi_volume_A3": 11.8, "largest_move_of_the_host_A": 0.21, "guest_Bader_charge_e": -1.53, "segregation_energy_eV": -2.17}}, {"form": "interstitial, 0.7 Å from the plane", "such_places_per_nm2": 5.32, "r²SCAN": {"nearest_site_of_the_clean_cell_A": 1.88, "guest_to_neighbours_A": {"W": [2.04, 2.07, 2.09, 2.1, 2.17, 2.2]}, "guest_Voronoi_volume_A3": 9.5, "largest_move_of_the_host_A": 0.16, "guest_Bader_charge_e": -1.67, "segregation_energy_eV": -2.16}}, {"form": "off its site, 0.9 Å from the plane, with one W site left empty 1.8 Å away", "such_places_per_nm2": 5.32, "r²SCAN": {"site_without_the_guest": {"neighbours": "13 W at a mean 2.90 Å", "Voronoi_volume_A3": 16.1}, "guest_off_that_site_A": 1.75, "guest_to_neighbours_A": {"W": [2.03, 2.05, 2.07, 2.09, 2.19]}, "guest_Voronoi_volume_A3": 12.6, "largest_move_of_the_host_A": 0.25, "guest_Bader_charge_e": -1.55, "segregation_energy_eV": -0.58}}], "lowest_form": {"segregation_energy_eV": {"r²SCAN": -2.3, "PBEsol": -2.25, "RPBE": -2.14}, "agreement": "The methods agree on the sign. In r²SCAN, PBEsol and RPBE the boundary binds the guest. They span 0.16 eV, or 7% of the largest."}, "cohesion": {"method": "The cell is parted at the weakest cut that was found for the clean boundary (others may be as weak) by 13 Å of vacuum, with a dipole correction, and relaxed. The change in the work of separation is the guest's energy on the faces less that in its lowest form at the boundary (Rice and Wang's measure), so a positive one strengthens it and a negative one embrittles it. This is ideal brittle parting, with no plasticity, and it matters only as far as the guest gathers there. r²SCAN relaxed 3 of the potential's forms on the faces.", "lab_check": "This sort passed its lab check, of the sign of a guest's effect on cohesion in metals. Most of those measurements are loose, and the size of the change is unchecked.", "with_the_guest_in_its_lowest_form_on_or_just_under_either_face": {"form": "added, 0.9 Å beyond the outermost plane of a face", "r²SCAN": {"guest_to_neighbours_A": {"W": [1.96, 1.96, 2.09]}, "largest_move_of_the_host_A": 0.19, "guest_Bader_charge_e": -1.37, "change_in_work_function_eV": 0.12, "segregation_energy_eV": -3.52}, "change_in_work_of_separation_eV_per_guest": {"r²SCAN": -1.22, "PBEsol": -1.02, "RPBE": -1.29}, "at_this_coverage": {"r²SCAN": {"J_m2": -0.21, "percent_of_the_clean_work": -4.1}}, "agreement": "The methods agree on the sign. In r²SCAN, PBEsol and RPBE it lowers the work of separation of the boundary. They span 0.27 eV, or 21% of the largest."}, "with_the_guest_left_where_that_cut_finds_it": "the same form"}, "structure": {"about": "The lowest form at the boundary, relaxed in r²SCAN, in Å, from the guest outwards. The boundary is normal to z.", "cell": [[7.318, 6.846, 0.0], [-6.404, 6.846, 0.0], [0.0, 0.0, 25.992]], "atoms": "N 0.00 0.00 0.00; W -0.31 -1.22 -1.57; W -0.38 1.43 1.39; W 1.42 1.19 -0.98; W -1.38 1.27 -1.01; W 0.57 -1.17 1.77; W 2.42 1.40 1.39; W -2.19 -1.21 1.90; W 2.47 -1.25 -1.63; W -1.25 -3.23 0.07; W 0.53 0.76 -3.41; W 1.52 -3.22 0.06; W -3.11 1.33 1.37; W -3.08 -1.21 -1.57; W 0.59 3.66 0.08; W 3.33 -1.17 1.83; W -1.26 0.81 3.77; W 1.48 0.81 3.75; W -0.36 3.23 -2.53; W -2.22 0.75 -3.43; W -2.16 3.66 0.08; W -4.08 1.22 -1.00; W 4.15 1.21 -1.00; W 0.56 -3.63 -2.54; W 0.59 3.33 2.92; W -1.29 -1.67 -4.21; W -1.24 -3.54 2.89; W 1.45 -1.67 -4.20; W 2.38 3.24 -2.53; W 3.27 0.76 -3.41; W -0.32 -1.61 4.51; W 1.49 -3.56 2.89; W -2.18 3.31 2.89; W -2.19 -3.60 -2.53; W 3.33 3.65 0.07; W -3.11 3.23 -2.55; W 2.40 -1.61 4.50; W -4.89 -1.19 1.84; W 5.13 1.34 1.36; W 3.33 3.30 2.91; W 5.16 -1.21 -1.57; W -4.01 0.81 3.77; W -3.07 -1.61 4.52; W 0.56 -5.52 1.35; W 4.23 0.80 3.77; W -0.42 -5.63 -1.00; W -1.30 2.74 -5.07; W 1.45 2.74 -5.07; W -0.39 0.28 -5.94; W -0.32 5.67 1.85; W 1.49 5.64 -1.57; W -4.04 -1.67 -4.19; W -4.96 0.75 -3.42; W -0.33 2.79 5.42; W 4.20 -1.67 -4.21; W 0.58 0.33 6.26; W 2.35 0.28 -5.93; W -0.38 -4.11 -5.07; W 2.42 2.79 5.42; W -2.16 0.33 6.27; W 0.53 5.18 -4.19; W -3.14 0.29 -5.93; W 0.59 -4.06 5.41; W -3.07 2.79 5.41; W 2.36 -4.11 -5.08; W 6.02 0.76 -3.42; W -1.25 5.24 4.52; W 1.50 5.24 4.53; W 3.33 0.33 6.26; W -2.16 -4.06 5.42; W 0.52 -2.15 -6.75; W 4.19 2.74 -5.07; W -0.35 -6.04 3.76; W -2.22 -2.14 -6.75; W -1.24 -2.10 7.08; W 1.50 -2.10 7.07; W 3.27 -2.15 -6.75; W 5.09 0.29 -5.93; W 0.52 2.25 -7.59; W -4.90 0.33 6.27; W -2.23 2.25 -7.60; W -0.39 4.70 -6.75; W -1.25 2.28 7.94; W -5.88 0.28 -5.93; W 1.50 2.28 7.94; W -3.99 -2.10 7.08; W 4.24 -2.10 7.08; W 0.59 4.74 7.08; W 2.35 4.70 -6.75; W 3.26 2.25 -7.59; W -1.31 -0.20 -8.49; W 1.43 -0.20 -8.49; W 6.07 0.33 6.26; W -0.34 -0.16 8.82; W -1.31 -4.60 -7.60; W 1.43 -4.60 -7.60; W 2.41 -0.16 8.82; W -0.33 -4.56 7.94; W -3.99 2.28 7.94; W 4.24 2.28 7.94; W -3.08 -0.16 8.82; W -4.06 -0.20 -8.49; W 4.18 -0.19 -8.49; W -0.39 -2.61 -9.25; W 2.36 -2.61 -9.25; W 0.59 -2.59 9.59; W -3.13 -2.61 -9.25; W -2.15 -2.59 9.59; W 5.15 -0.16 8.82; W -1.30 4.24 -9.25; W -0.39 1.75 -10.11; W 1.45 4.24 -9.25; W 3.34 -2.59 9.59; W -0.32 4.26 9.59; W 2.35 1.75 -10.11; W -5.83 -0.16 8.82; W 0.57 1.77 10.47; W -3.14 1.75 -10.11; W 2.42 4.26 9.59; W 0.52 6.65 -8.49; W -2.18 1.77 10.47; W 3.31 1.77 10.47; W 0.49 -0.61 -11.16; W 0.52 -5.09 -10.11; W -2.26 -0.61 -11.16; W 5.09 1.75 -10.11; W -1.28 -0.63 11.45; W 1.46 -0.62 11.44; W 3.23 -0.61 -11.16; W -4.92 1.77 10.47; W -1.26 -5.08 10.47; W -1.28 -3.13 -11.66; W -4.03 -0.62 11.44; W 1.46 -3.13 -11.66; W 4.20 -0.63 11.45; W -5.00 -0.61 -11.16; W 0.55 3.71 -11.66; W -0.28 -3.06 12.00; W -2.20 3.71 -11.66; W 2.46 -3.06 12.00; W -1.20 3.79 12.00; W 3.29 3.71 -11.66; W 5.98 -0.61 -11.16; W 1.55 3.79 12.00; W -3.03 -3.06 12.00; W -0.38 1.39 -12.92; W 0.54 6.22 11.44; W 2.36 1.39 -12.92; W -3.13 1.39 -12.92; W 5.10 1.39 -12.92; W 0.53 -5.46 -12.92"}, "run_times": ["relaxations with the learned potential PET-MAD, which propose the guest's sites, 4 runs (128 to 150 atoms): 81 to 333 s each on 16 vCPUs (AMD EPYC).", "r²SCAN relaxation, 3 runs (128 to 129 atoms): 126 to 287 s each on 8 vCPUs (AMD EPYC).", "r²SCAN single point, with a search for lower electronic states, in the DFT code, 9 runs (128 to 151 atoms): 486 to 1,890 s each on 16 vCPUs (AMD EPYC, AMD EPYC 9755, Intel Xeon, Intel Xeon 6975P-C).", "PBEsol stresses of the perfect crystal, for its lattice, in the DFT code (1 atoms): 4 s on 16 vCPUs (AMD EPYC).", "PBEsol single point, with a search for lower electronic states, in the DFT code, 5 runs (129 to 151 atoms): 17 to 49 s each on one H100.", "PBEsol single point, with a search for lower electronic states, in the DFT code (128 atoms): 142 s on 16 vCPUs (Intel Xeon).", "RPBE stresses of the perfect crystal, for its lattice, in the DFT code (1 atoms): 5 s on 16 vCPUs (AMD EPYC).", "RPBE single point, with a search for lower electronic states, in the DFT code, 6 runs (128 to 151 atoms): 15 to 50 s each on one H100.", "r²SCAN relaxation, 9 runs (150 to 151 atoms): 215 to 568 s each on 16 vCPUs (AMD EPYC, AMD EPYC 9755, Intel Xeon).", "r²SCAN single point, with a search for lower electronic states, in the DFT code, 2 runs (150 atoms): 41 to 77 s each on one H200.", "r²SCAN relaxation (150 atoms): 20 s on one H200.", "r²SCAN relaxation, 4 runs (150 to 151 atoms): 22 to 33 s each on one H100.", "r²SCAN single point, with a search for lower electronic states, in the DFT code (151 atoms): 103 s on one H100."]}